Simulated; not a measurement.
{"formula": "Ba5As4", "space_group": "Cmce", "property": "Bader charges", "method": {"name": "r²SCAN+rVV10, with Bader's analysis of the density", "program": "our DFT code", "known_error": "In our tests on over 100 crystals, our DFT code's and VASP's mean charges of an element differed by 0.01 e in the median, and by about 0.3 e at most, in perchlorates, where our DFT code's match a calculation with all the electrons."}, "notes": ["Sites are numbered by element in the order of the structure's list, and are given only where an element's atoms differ by 0.05 e or more.", "A Bader charge is not an oxidation state: in a salt it's usually smaller, and in an alloy it also counts how the atoms share the space.", "Our own script averages the atoms' charges, and gives any maximum of the density on a bond between two like atoms of a non-metal or metalloid to those atoms."], "caution": "The crystal's structure or ground state is in some doubt; see the notes after the results.", "values": {"mean_charges_e": {"Ba": 1.27, "As": -1.58}, "charges_of_unlike_sites_e": {"As1": -1.85, "As2": -1.32}, "mean_basin_volumes_Å3": {"Ba": 29.4, "As": 40.8}}, "structure": {"cell": {"a": 16.849, "b": 8.544, "c": 8.618}, "sites": [["Ba", "4a", 0, 0, 0], ["Ba", "16g", 0.1469, 0.1689, 0.3357], ["As", "8d", 0.198, 0, 0], ["As", "8f", 0, 0.1051, 0.6042]], "relaxed_in": "r²SCAN+rVV10", "starting_structure": "a guess, made by putting other elements into another crystal's structure, and relaxing or resizing it with learned potentials"}, "ground_state": {"method": "r²SCAN+rVV10", "program": "our DFT code", "energy_above_hull_meV_per_atom": 0, "magnetic_order": "none"}, "notes_on_the_results": {"notes": ["The remaining notes are on the crystal's structure and ground state.", "The crystal's relaxation began in space group Pnma with 36 atoms in the primitive cell, and ended within 0.03 Å of the higher symmetry of space group Cmce.", "At its size, the gap in r²SCAN+rVV10 is typically 20 to 40% too narrow, by our tests, and can be under half the real one."]}, "run_times": {"this_property": ["Our DFT code, r²SCAN+rVV10 single point with Bader charges (18 atoms, 72 k-points): 13 s on 16 vCPUs (AMD EPYC)."]}}